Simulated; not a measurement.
{"formula": "Cs2Rb4Be2O5", "space_group": "C2/m", "property": "orbital make-up of the electronic states", "method": {"name": "r²SCAN, with Löwdin's projections of the states", "program": "our DFT code", "known_error": "In our tests on 61 crystals, our DFT code and VASP agreed within 0.05 eV on a centre and 1 point on a share nine times in ten, but another choice of orbitals often changes a share by 10 to 60% of itself, and typically moves a centre by 0.1 eV, or by 0.3 for an early metal's d and 0.7 for a metal's p."}, "notes": ["Our DFT code projects the states on free atoms' orbitals, made orthogonal by Löwdin's method, and our own script averages over energy, so counts and shares are approximate.", "A shell's centre is the mean energy of the middle 80% of its filled states, over all its element's atoms, and its marks are the means around their 10% and 90% points. Its count includes its share of the bonds, so a formally empty shell has one too.", "What a shell has below the lowest energy that is counted, as in the 2s bands of N, O and F, is left out, so its count can be short.", "Energies are from the valence-band top, and states are counted down to −12 eV, or −17 for Cs 5p and Rb 4p. A shell may have gaps between its marks, so its centre is a mean and needn't be a level. Weight in a distant band can pull a mark far out, and the centre too.", "The shares of the highest filled and the lowest empty state are means over any states that are degenerate with them. Those within 0.3 eV can differ, since a flatter band nearby can outweigh that state.", "The empty d shell of Cs isn't projected on, so the other atoms' shares take in part of that weight.", "These states are calculated without spin–orbit coupling, which would split Cs 5p and Rb 4p.", "The remaining notes are on the crystal's structure and ground state.", "The gap in r²SCAN is typically 20 to 30% too narrow, by our tests."], "caution": "Some of these results are doubtful; see the notes after them.", "structure": {"cell": {"a": 6.86, "b": 11.573, "c": 6.694, "beta": 97.2}, "sites": [["Cs", "4i", 0.3456, 0, 0.6982], ["Rb", "4g", 0, 0.2363, 0], ["Rb", "4h", 0, 0.2235, 0.5], ["Be", "4i", 0.1787, 0, 0.1782], ["O", "2a", 0, 0, 0], ["O", "8j", 0.2312, 0.3824, 0.7352]], "relaxed_in": "r²SCAN", "starting_structure": "a guess, made by putting other elements into another crystal's structure, and relaxing or resizing it with learned potentials"}, "values": {"filled_shells": {"Cs 5p": {"electrons_per_atom": 5.9, "centre_eV": -8.46, "lower_mark_eV": -8.9, "upper_mark_eV": -7.9}, "Rb 4p": {"electrons_per_atom": 5.9, "centre_eV": -10.75, "lower_mark_eV": -11.4, "upper_mark_eV": -10.1}, "O 2p": {"electrons_per_atom": 5.3, "centre_eV": -1.16, "lower_mark_eV": -2.8, "upper_mark_eV": -0.2}}, "shares_within_0.3_eV_of_the_valence_band_top_percent": {"O 2p": 94, "the rest": 6}, "shares_within_0.3_eV_of_the_conduction_band_bottom_percent": {"O 2p": 2, "the rest": 98}, "shares_of_the_highest_filled_state_percent": {"O 2p": 96, "the rest": 4}, "shares_of_the_lowest_empty_state_percent": {"the rest": 100}}, "ground_state": {"method": "r²SCAN", "program": "our DFT code", "energy_above_hull_meV_per_atom": 4, "magnetic_order": "none"}, "notes_on_the_results": {"notes": ["The highest energy at which Cs 5p holds most of the states is −7.84 eV, and the next band begins 3.90 eV above that. The highest energy at which Rb 4p holds most of the states is −9.94 eV, and the next band begins 1.05 eV above that.", "The rest of the states lies in shells that aren't named, such as most elements' outer s, or in no orbital, as between the atoms. At the conduction-band bottom it is so large that the named shells are a poor description. Most metals' empty p shells aren't projected on, so their neighbours' counts and shares take in part of that weight."]}, "run_times": {"this_property": ["Our DFT code, r²SCAN single point with density of states (13 atoms, 100 k-points, 900-point k-mesh for the density of states): 35 s on 16 vCPUs (Intel Xeon)."]}}